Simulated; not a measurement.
{"series": "Adsorption of the compounds MMe3 on a free monolayer of MoSe₂", "what_changes": "the central atom M", "about": "These values are gathered from the members' own records, and the series may have further members that aren't given here. A pair of members is compared in the methods that have both. The methods disagree on it if two put it in opposite orders, each by more than any stated margin, and it's otherwise too close to tell if one is within that margin. Signs are counted likewise. A percentage is null where the mean size is within the margin. Agreement between methods doesn't show that they're right.", "quantities": [{"quantity": "adsorption energy, in eV", "methods_and_checks": ["Plane-wave PAW DFT, with one adsorbate in a periodic slab's cell. A learned potential proposed the poses, r²SCAN+rVV10 relaxed the best, and the other functionals took its lowest structure, which they relaxed again on metals and left as it was elsewhere, so another form may be lower in them. Each value is for the lowest structure found in which the adsorbate stays whole, counted from the clean slab and the free adsorbate, and is negative for binding. A member that reacted in every start, or in effect in its lowest structure, is missing. Reactions weren't searched for and no barrier was calculated, so a member with no remark on a lower product may be only metastable too. Members can also differ in their cell, as each one's coverage shows, and unlike surfaces in their slab's thickness and in how fully they're ended."], "members": [{"member": "AlMe3", "note": "0.7 per nm²; Al partly bonded to the surface's Se at 2.94 Å; counted from the monomer, though its vapour can be largely dimers; its class is unchecked against measurements", "r²SCAN+rVV10": -0.54, "rev-vdW-DF2": -0.5, "RPBE-D3": -0.61, "HSE06-D3": -0.81, "ωB97M-V": -0.63}, {"member": "GaMe3", "note": "0.7 per nm²; Ga partly bonded to the surface's Se at 3.10 Å; its class is unchecked against measurements", "r²SCAN+rVV10": -0.5, "rev-vdW-DF2": -0.45, "RPBE-D3": -0.57, "HSE06-D3": -0.75, "ωB97M-V": -0.58}, {"member": "InMe3", "note": "0.7 per nm²; In partly bonded to the surface's Se at 3.14 Å; its class is unchecked against measurements", "r²SCAN+rVV10": -0.57, "rev-vdW-DF2": -0.51, "RPBE-D3": -0.63, "HSE06-D3": -0.85, "ωB97M-V": -0.64}], "agreement": {"margin": 0.05, "all methods": {"on_each_member's_sign": {"agree": 3, "disagree": 0}, "on_each_pair's_order": {"agree": 1, "disagree": 0, "too_close_to_tell": 2}}, "rev-vdW-DF2 against r²SCAN+rVV10": {"on_each_member's_sign": {"agree": 3, "disagree": 0}, "on_each_pair's_order": {"agree": 1, "disagree": 0, "too_close_to_tell": 2}, "mean_difference": 0.05, "mean_absolute_difference_as_percent_of_the_mean_size": 9.3, "mean_absolute_difference_in_changes_between_members_as_percent_of_their_mean_size": null}, "RPBE-D3 against r²SCAN+rVV10": {"on_each_member's_sign": {"agree": 3, "disagree": 0}, "on_each_pair's_order": {"agree": 1, "disagree": 0, "too_close_to_tell": 2}, "mean_difference": -0.0667, "mean_absolute_difference_as_percent_of_the_mean_size": 12.4, "mean_absolute_difference_in_changes_between_members_as_percent_of_their_mean_size": null}, "HSE06-D3 against r²SCAN+rVV10": {"on_each_member's_sign": {"agree": 3, "disagree": 0}, "on_each_pair's_order": {"agree": 1, "disagree": 0, "too_close_to_tell": 2}, "mean_difference": -0.267, "mean_absolute_difference_as_percent_of_the_mean_size": 49.7, "mean_absolute_difference_in_changes_between_members_as_percent_of_their_mean_size": null}, "ωB97M-V against r²SCAN+rVV10": {"on_each_member's_sign": {"agree": 3, "disagree": 0}, "on_each_pair's_order": {"agree": 1, "disagree": 0, "too_close_to_tell": 2}, "mean_difference": -0.08, "mean_absolute_difference_as_percent_of_the_mean_size": 14.9, "mean_absolute_difference_in_changes_between_members_as_percent_of_their_mean_size": null}}}]}